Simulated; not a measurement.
{"formula": "Y3Ge5", "space_group": "P-62c", "property": "orbital make-up of the electronic states", "method": {"name": "r²SCAN, with Löwdin's projections of the states", "program": "our DFT code", "known_error": "In our tests on 61 crystals, our DFT code and VASP agreed within 0.05 eV on a centre and 1 point on a share nine times in ten, but another choice of orbitals often changes a share by 10 to 60% of itself, and typically moves a centre by 0.1 eV, or by 0.3 for an early metal's d and 0.7 for a metal's p."}, "notes": ["Our DFT code projects the states on free atoms' orbitals, made orthogonal by Löwdin's method, and our own script averages over energy, so counts and shares are approximate.", "A shell's centre is the mean energy of the middle 80% of its filled states, over all its element's atoms, and its marks are the means around their 10% and 90% points. Its count includes its share of the bonds, so a formally empty shell has one too.", "Energies are from the Fermi level, and states are counted down to −17 eV. A shell may have gaps between its marks, so its centre is a mean and needn't be a level. Weight in a distant band can pull a mark far out, and the centre too.", "Densities of states are of both spins, and are converged to about 5%, except beside narrow peaks and in dips. Those at the Fermi level are averaged over about 0.1 eV, so beside a steep edge they take in its tail.", "The rest of the states lies in shells that aren't named, such as most elements' outer s, or in no orbital, as between the atoms. Most metals' empty p shells aren't projected on, so their neighbours' counts and shares take in part of that weight.", "The d shell of Y is wide enough to take in part of the neighbours' states, so its weight in the filled states and at the Fermi level can be too high."], "values": {"filled_shells": {"Y 4d": {"electrons_per_atom": 2.2, "centre_eV": -2.44, "lower_mark_eV": -8.3, "upper_mark_eV": -0.4}, "Ge 4s": {"electrons_per_atom": 1.4, "centre_eV": -8.69, "lower_mark_eV": -11.3, "upper_mark_eV": -3.7}, "Ge 4p": {"electrons_per_atom": 2.8, "centre_eV": -3.14, "lower_mark_eV": -7.8, "upper_mark_eV": -1.0}}, "states_at_the_fermi_level_per_eV_per_atom": 0.22, "mean_states_per_eV_per_atom_in_ranges_from_the_fermi_level": {"−1.5 to 0 eV": 0.45, "−0.3 to 0 eV": 0.35, "0 to 0.3 eV": 0.18, "0 to 1.5 eV": 0.33}, "shares_at_the_fermi_level_percent": {"Y 4d": 54, "Ge 4p": 36, "Ge 4s": 6, "the rest": 4}, "states_at_the_fermi_level_per_eV_per_atom_of_its_element": {"Y 4d": 0.32, "Ge 4s": 0.02, "Ge 4p": 0.13}}, "structure": {"cell": {"a": 6.891, "c": 8.359}, "sites": [["Y", "6g", 0.3322, 0, 0], ["Ge", "2b", 0, 0, 0.25], ["Ge", "2c", "1/3", "2/3", 0.25], ["Ge", "6h", 0.3992, 0.3306, 0.25]], "relaxed_in": "r²SCAN", "starting_structure": "a guess, made by putting other elements into another crystal's structure, and relaxing or resizing it with learned potentials"}, "ground_state": {"method": "r²SCAN", "program": "our DFT code", "energy_above_hull_meV_per_atom": 0, "magnetic_order": "none"}, "notes_on_the_results": {"notes": ["Within 1.5 eV of the Fermi level the density of states, per eV and atom and averaged over about 0.1 eV, is highest (0.59) at the lower end of that range. Within 1.5 eV of the Fermi level it is lowest (0.17) at +0.25 eV."]}, "run_times": {"this_property": ["Our DFT code, r²SCAN single point with density of states (16 atoms, 180 k-points, 968-point k-mesh for the density of states): 44 s on 16 vCPUs (AMD EPYC)."]}}